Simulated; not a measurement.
{"material": "R-3m PdCoO₂(0001) on P-3m1 GeSb₄Te₇(0001)", "family": "metals on semiconductors and insulators", "design": {"substrate": "GeSb4Te7", "film": "PdCoO2", "fit": 1}, "method": "Our DFT code. r²SCAN+rVV10 with PAW at 480 eV and a dipole correction, on two stoichiometric slabs that meet at one interface, in vacuum. A metal's slab is about 12 Å thick, and another's about 18 to 22 Å, or less in the densest crystals. The learned potential PET-MAD, with D3, thins the strained film, relaxes each slab's far face, and searches the placings of a few stored endings. It moves a magnetic metal, and some other magnets, only as a whole, and those thin as a usual metal does. For up to three pairs of endings, DFT then relaxes up to 6 Å on each side of the interface, with the rest of the film rigid, and the same atoms of each slab alone. The values are those of the pair with the highest work of separation less the cost of its two cuts, which is the potential's less what the bare slabs gain in DFT. Band edges are the unstrained bulk crystals' in HSE06, plus spin–orbit shifts from r²SCAN in VASP where an element is as heavy as Cu (in a magnet, only with Se, Br, Te or I). They are lined up by the atoms' potentials in each slab's middle, and followed to the interface along any field there. Where a metal's carriers enter r²SCAN's own bands, they are read just behind the relaxed atoms. The crystals were relaxed once beforehand in VASP's r²SCAN+rVV10, and PET-MAD ranked their faces.", "check_against_measurements": {"summary": "The barriers were compared with published measurements on 249 pairs, whatever face was measured and with a pair's two barriers related by its measured gap, and were 0.45 eV off for electrons and 0.53 for holes (root mean square), with the largest misses on wide gaps. Their differences between two substrates under one metal beat predicting none, though for electrons only narrowly without the gaps of over 5 eV, but those between two metals on one substrate didn't: they were 0.44 eV off against 0.38, though 70% of those measured at 0.2 eV or more had the right sign. The works were compared with those of 62 pairs, mostly from liquid drops on ceramics or glass and then raised by 28% (the median by which the solid metals' calculated surface energies exceed their liquids' measured surface tensions), and were 0.76 J/m² too high on average, most of all on nitrides, SiC and diamond, and their differences were worse than predicting none (1.04 against 0.54 J/m²). The dipole is unchecked. Where two metals' barriers were calculated to differ by 0.65 eV or more, the measured difference was typically a third of that, so a ranking of metals is the calculation's, and may not hold in real contacts. The 25 electron barriers that were calculated at 0.6 eV or less, with 1.5 eV or more for holes, were 0.5 eV too low on average. About a fifth of the library was added after this comparison: most of its magnets, ordered alloys and semimetals, every crystal of over 24 atoms, and those with Pr, Nd or a noble gas. Eleven electron barriers with those metals, seven of them Cr's, were then 0.77 eV off, or 0.43 without Cr on BN, which was 2.2 eV too low. Three more were stopped unfinished.", "properties": {"electron barrier": {"bar": "missed, with an error in a change of substrate of 0.63 eV, against a bar of 0.40 and 1.31 for predicting no change", "least_change_taken_as_resolved": "0.65 eV"}, "hole barrier": {"bar": "missed, with an error in a change of substrate of 0.80 eV, against a bar of 0.40 and 1.71 for predicting no change", "least_change_taken_as_resolved": "0.8 eV"}}, "failed": {"a barrier's change between two metals on one substrate": "an error of 0.44 eV, against a bar of 0.40 and 0.38 for predicting no change", "work of separation": "an error in a change of 1.04 J/m², against a bar of 0.45 and 0.54 for predicting no change"}}, "known_limit": "Against measurements of liquid metals on crystals with a gap, this method's works of separation did worse than predicting no change. They are those of ideal, clean faces, and can be many times the measured ones, above all on diamond, SiC and nitrides.", "no_result": "The band edges of bulk GeSb₄Te₇ couldn't be calculated, so no DFT was run on the interface. The electrons did not reach self-consistency.", "run_times": ["structure search with the learned potential PET-MAD and D3 (92 atoms): 204 s on 16 vCPUs (AMD EPYC).", "r²SCAN+rVV10 potentials and edges of a bulk crystal in our DFT code (12 atoms): 17 s on 16 vCPUs (AMD EPYC).", "HSE06 band edges of a bulk crystal in our DFT code (12 atoms): 36 s on 16 vCPUs (AMD EPYC).", "a step, with no result: 393 s on 16 vCPUs (AMD EPYC)."]}